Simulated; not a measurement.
{"title": "Ordered monolayers of R–COOH (R = octyl) on bare β-Ga₂O₃(010)", "method": "Plane-wave PAW DFT in VASP 6.6.1, at 0 K with no vibrations. rev-vdW-DF2 relaxed the structures, and r²SCAN+rVV10, optB88-vdW and BEEF-vdW are single points on those. The three vdW-DFs use VASP's recommended PAW datasets at 500 eV, and r²SCAN+rVV10 harder ones at 600 eV. The single points have real-space projectors, a dipole correction and on a metal a finer mesh of k-points than the relaxations. Smearing is Gaussian, of 0.15 eV on a metal and otherwise 0.03, and energies are extrapolated to none. At each density, rigid molecules with extended chains were packed from random starts, the learned potential PET-MAD-S with D3 relaxed and varied the best of those, and DFT relaxed the lowest few. The free molecule is the lowest of up to four conformers, with its chain extended. A second search on the potential began from the lowest arrangements of the heads and their protons that it had found with ethyl tails. Where a layer seemed to lie too high it had a further start, which was built from a like layer with another tail or on a like face, or came from a longer search on the potential.", "known_errors": "This kind of calculation missed our marks against measured monolayers, each of which was compared at its measured density, or else at the one with the lowest energy per molecule. For 33 layers the change of work function was off by 0.5 to 0.6 eV (69 to 87%, by the functional), mostly too negative, which is about as poor as guessing one value. Only 8 of those were measured from a clean face, and there rev-vdW-DF2 was off by 0.4 eV (56%). The tilts of 22 were off by 23° (109%), mostly too large. The thicknesses of 13 were off by 18%, and the densities of 18 by 19%, both mostly too small. The energies are unchecked. A second, harder search of 55 random layers found a packing over 0.1 eV lower for 3 of them, by up to 0.3 eV (16%). It moved their changes of work function, which depend strongly on the packing, by about 0.14 eV (12%) on average, and by up to 1.6 eV. Finer k-points moved 16 layers' energies by at most 0.02 eV (0.3% on average). The layer is a perfect crystal with at most three molecules in its cell, on a flat face. So small a cell can space the heads unevenly, which overstates a layer's crowding. A real layer has disordered chains, domains and pinholes, and may rebuild the face, as thiolates do on Cu, Ag and Au by binding adatoms. The search started from the stated form of the head, with acidic protons free to move, so another form may be lower. No barrier to forming the layer, or to its falling apart, was calculated. The energies leave out the entropy that a gas loses on binding, and any solvent, so they don't by themselves say which density forms. ", "face": {"name": "bare β-Ga₂O₃(010)", "made": "The slab was cut from the bulk crystal, with 6 planes, of which the lowest 2 are held. Its back is bare and relaxed. It keeps the lattice constants of r²SCAN+rVV10, and was relaxed again in each layer's own cell.", "known_error": "The values are for the face as it was prepared, unless a doubt says otherwise. "}, "molecule": {"formula": "C₉H₁₈O₂", "smiles": "OC(=O)CCCCCCCC", "R": "octyl"}, "equation": "R–COOH → RCOO* + H*", "notation": "* marks what is on the face, and a negative energy is downhill from the clean face and the gas. The H* is on one of the face's anions. A tilt is from the face's normal, and the thickness runs from the clean face's highest atom to each molecule's highest, both other than H, and is averaged over the cell's molecules. The change of work function is that of the vacuum level over the face, against that under the slab. It leaves out band bending.", "layers": [{"molecules_per_nm²": 4.37, "area_per_molecule_Å²": 22.9, "molecules_in_the_cell": 3, "k_points": "2×3", "energy_per_area_in_rev-vdW-DF2_eV_per_nm²": -12.9, "tilt_of_each_tail_degrees": [41, 41, 38], "thickness_Å": 9.9, "gauche_bonds_within_the_cell's_tails": 0, "each_molecule's_bonds_to_the_face_Å": ["O–Ga 1.95", "O–Ga 2.05, O–Ga 2.19", "O–Ga 1.92, O–Ga 1.93"], "packings_relaxed_with_the_potential": 480, "DFT's_other_packings_above_it_eV_per_molecule": [0.03, 0.03, 0.06]}, {"molecules_per_nm²": 2.91, "area_per_molecule_Å²": 34.4, "molecules_in_the_cell": 2, "k_points": "2×3", "energy_per_area_in_rev-vdW-DF2_eV_per_nm²": -9.0, "tilt_of_each_tail_degrees": [57, 62], "thickness_Å": 7.5, "gauche_bonds_within_the_cell's_tails": 0, "each_molecule's_bonds_to_the_face_Å": ["O–Ga 2.04, O–Ga 2.18", "O–Ga 1.92, O–Ga 1.95"], "packings_relaxed_with_the_potential": 436, "DFT's_other_packings_above_it_eV_per_molecule": [0.03, 0.03]}, {"molecules_per_nm²": 1.46, "area_per_molecule_Å²": 68.7, "molecules_in_the_cell": 1, "k_points": "2×3", "energy_per_area_in_rev-vdW-DF2_eV_per_nm²": -5.6, "tilt_of_each_tail_degrees": [93], "thickness_Å": 3.6, "gauche_bonds_within_the_cell's_tails": 0, "each_molecule's_bonds_to_the_face_Å": ["O–Ga 1.91, O–Ga 1.97"], "packings_relaxed_with_the_potential": 227, "DFT's_other_packings_above_it_eV_per_molecule": [0.02, 0.02]}], "between_the_densities": {"molecules_per_nm²_with_the_lowest_energy_per_molecule": {"rev-vdW-DF2": 1.46, "r²SCAN+rVV10": 1.46, "optB88-vdW": 1.46, "BEEF-vdW": 1.46}, "one_density_is_within_0.05_eV_of_the_lowest_in_every_method": true, "energy_of_each_added_molecule_eV": {"from 1.46 to 2.91 per nm²": {"rev-vdW-DF2": -2.3, "r²SCAN+rVV10": -2.6, "optB88-vdW": -2.7, "BEEF-vdW": -2.0}, "from 2.91 to 4.37 per nm²": {"rev-vdW-DF2": -2.7, "r²SCAN+rVV10": -2.9, "optB88-vdW": -3.1, "BEEF-vdW": -2.1}}, "note": "An added molecule's energy is a small difference between two layers, which magnifies their errors several times."}, "structure_of_one_layer": {"molecules_per_nm²": 4.37, "cell_Å": [[2.884, 11.854, 0.0], [-5.797, 0.0, 0.0], [0.0, 0.0, 42.0]], "atoms_Å": ["Ga -2.88 7.38 1.37 held", "Ga -0.05 4.48 1.37 held", "Ga 1.46 10.06 1.40 held", "Ga -4.38 1.80 1.40 held", "O -1.26 7.88 1.00 held", "O -1.66 3.98 1.00 held", "O 1.37 8.22 1.04 held", "O -4.30 3.64 1.04 held", "O -4.34 0.07 1.01 held", "O 1.42 11.79 1.01 held", "Ga -1.46 0.98 2.49 held", "Ga -1.47 10.88 2.49 held", "Ga -2.79 4.06 2.47 held", "Ga -0.13 7.80 2.47 held", "O 0.07 2.01 2.72 held", "O -2.99 9.85 2.72 held", "O -2.98 2.07 2.68 held", "O 0.05 9.79 2.68 held", "O 0.10 5.85 2.57 held", "O -3.03 6.01 2.57 held", "Ga -2.93 6.95 4.20", "Ga 0.00 4.92 4.22", "Ga 1.53 9.96 4.25", "Ga -4.47 1.92 4.26", "O -1.30 7.79 4.11", "O -1.62 4.06 4.11", "O 1.29 7.97 4.14", "O -4.22 3.89 4.16", "O -4.32 -0.01 4.14", "O -1.50 0.03 4.14", "Ga -1.47 1.05 5.69", "Ga -1.47 10.82 5.67", "Ga -2.78 4.04 5.67", "Ga -0.13 7.81 5.65", "O 0.13 1.96 5.79", "O -3.06 9.89 5.75", "O -3.04 2.08 5.71", "O 0.10 9.79 5.69", "O 0.03 5.90 5.77", "O -3.00 5.94 5.73", "Ga -2.96 6.94 7.30", "Ga -0.01 4.99 7.41", "Ga 1.51 9.95 7.28", "Ga -4.44 1.89 7.31", "O -1.39 7.86 7.19", "O -1.60 4.06 7.26", "O 1.30 7.98 7.21", "O -4.29 3.88 7.32", "O -1.43 11.81 7.26", "O -1.50 0.02 7.26", "Ga -1.60 1.00 8.81", "Ga -1.35 10.74 8.77", "Ga -2.83 3.99 8.73", "Ga -0.21 7.84 8.69", "O 0.07 1.80 8.86", "O -3.03 10.04 8.79", "O -3.05 2.06 8.65", "O 0.15 9.71 8.67", "O 0.18 6.04 8.92", "O -3.09 5.92 8.88", "O -3.49 8.30 10.62", "C -2.35 7.86 10.93", "O -1.27 8.18 10.29", "C -2.21 6.99 12.16", "C -0.77 6.68 12.58", "C -0.70 6.23 14.04", "C 0.72 5.96 14.54", "C 0.77 5.57 16.02", "C 2.18 5.25 16.53", "C 2.21 4.87 18.01", "C 3.62 4.53 18.51", "H -2.76 7.50 12.97", "H -2.79 6.07 11.96", "H -0.33 5.92 11.91", "H -0.15 7.59 12.45", "H -1.32 5.33 14.20", "H -1.15 7.02 14.68", "H 1.35 6.85 14.37", "H 1.17 5.15 13.92", "H 0.34 6.39 16.62", "H 0.11 4.69 16.19", "H 2.61 4.42 15.93", "H 2.84 6.12 16.35", "H 1.80 5.71 18.61", "H 1.53 4.02 18.18", "H 4.30 5.38 18.38", "H 4.04 3.68 17.94", "H 3.62 4.25 19.57", "O -3.84 3.80 10.66", "C -2.68 3.57 11.14", "O -1.65 3.69 10.38", "C -2.51 3.15 12.58", "C -1.09 2.74 12.98", "C -1.03 2.32 14.45", "C 0.37 1.95 14.93", "C 0.40 1.54 16.40", "C 1.80 1.19 16.92", "C 1.81 0.80 18.40", "C 3.21 0.45 18.90", "H -2.86 3.99 13.21", "H -3.24 2.34 12.76", "H -0.75 1.91 12.33", "H -0.40 3.57 12.78", "H -1.71 1.46 14.62", "H -1.42 3.14 15.08", "H 1.05 2.81 14.78", "H 0.77 1.13 14.31", "H -0.01 2.36 17.02", "H -0.28 0.68 16.56", "H 2.21 0.36 16.32", "H 2.48 2.05 16.76", "H 1.40 1.63 19.00", "H 1.13 -0.06 18.56", "H 3.90 1.31 18.80", "H 3.64 -0.39 18.33", "H 3.20 0.15 19.96", "O -3.97 -0.33 10.50", "C -2.82 -0.30 11.08", "O -1.74 0.12 10.53", "C -2.77 -0.79 12.50", "C -1.38 -1.16 13.03", "C -1.46 -1.66 14.47", "C -0.09 -2.01 15.07", "C -0.18 -2.49 16.52", "C 1.18 -2.82 17.14", "C 1.09 -3.24 18.60", "C 2.46 -3.56 19.22", "H -3.23 0.01 13.12", "H -3.46 -1.64 12.56", "H -0.95 -1.94 12.37", "H -0.71 -0.28 12.96", "H -2.12 -2.55 14.52", "H -1.94 -0.89 15.11", "H 0.57 -1.13 15.01", "H 0.39 -2.79 14.45", "H -0.67 -1.71 17.13", "H -0.84 -3.38 16.57", "H 1.67 -3.63 16.55", "H 1.85 -1.94 17.05", "H 0.61 -2.43 19.18", "H 0.42 -4.11 18.69", "H 3.13 -2.69 19.17", "H 2.94 -4.39 18.68", "H 2.37 -3.86 20.27", "H -3.26 9.37 9.54", "H 0.27 2.39 9.61", "H 1.69 6.00 9.11"]}, "run_times": ["rev-vdW-DF2 relaxation of a molecule in VASP, with the learned potential PET-MAD-S choosing the steps, 2 runs (29 atoms): 282 to 550 s each on 32 vCPUs (AMD EPYC, Intel Xeon).", "single points of a molecule in VASP, in rev-vdW-DF2, optB88-vdW, BEEF-vdW (29 atoms): 417 s on 32 vCPUs (AMD EPYC).", "single points of a molecule in VASP, in r²SCAN+rVV10 (29 atoms): 352 s on 32 vCPUs (AMD EPYC).", "search over packings with the learned potential PET-MAD-S and D3, 12 runs (82 to 147 atoms): 801 to 2,862 s each on 32 vCPUs (AMD EPYC).", "rev-vdW-DF2 relaxation in VASP, with the learned potential PET-MAD-S choosing the steps, 14 runs (60 to 147 atoms): 527 to 2,160 s each on 32 vCPUs (AMD EPYC, Intel Xeon).", "single points in VASP, in rev-vdW-DF2, optB88-vdW, BEEF-vdW, 4 runs (60 to 147 atoms): 964 to 1,851 s each on 32 vCPUs (AMD EPYC).", "single points in VASP, in r²SCAN+rVV10, 4 runs (60 to 147 atoms): 2,457 to 4,881 s each on 32 vCPUs (AMD EPYC, Intel Xeon).", "single points in VASP, in rev-vdW-DF2, with spin, 3 runs (89 to 147 atoms): 914 to 1,282 s each on 32 vCPUs (AMD EPYC, Intel Xeon).", "search over packings with the learned potential PET-MAD-S and D3, 6 runs (71 to 89 atoms): 379 to 846 s each on 16 vCPUs (AMD EPYC)."]}